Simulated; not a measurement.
{"formula": "Ba3Sr2Ti5O15", "space_group": "C2/m", "property": "the gap and the moments in a hybrid functional", "method": {"name": "a hybrid functional, starting from the crystal as relaxed in r²SCAN", "program": "dft", "settings": {"hybrid": "r2SCANh"}, "run_in": "r²SCANh", "as_run": ["The DFT code calculated the crystal as relaxed in r²SCAN, with no atom moved, in r²SCANh, which has 10% exact exchange at every range, with the rest of exchange and correlation from r²SCAN."], "in_general": "Bands and any moments are made self-consistent in the hybrid from the ground state's magnetic order, with atoms held and without spin–orbit coupling. The less a crystal screens, the more exact exchange it needs. In our tests against 125 nonmagnetic solids' measured gaps, HSE06 was mostly nearer where PBE0 gave under 5 eV, which averaged 0.5 too wide. PBE0 was nearer above. Beyond 6.5 eV both fell short. The DFT code gives the levels and the moments, and our own scripts find the band edges among them.", "caveats": ["The real crystal has Ba and Sr at random. This is an ordered model of it, in a supercell of five formula units, which isn't cubic."]}, "notes": ["The DFT code calculated the crystal as relaxed in r²SCAN, with no atom moved, in r²SCANh, which has 10% exact exchange at every range, with the rest of exchange and correlation from r²SCAN."], "structure": {"cell": {"a": 16.79, "b": 5.602, "c": 6.861, "beta": 105.8}, "sites": [["Ba", "2a", 0, 0, 0], ["Ba", "4i", 0.4002, 0, 0.6016], ["Sr", "4i", 0.1997, 0, 0.8006], ["Ti", "2c", 0, 0, 0.5], ["Ti", "4i", 0.2011, 0, 0.2999], ["Ti", "4i", 0.3978, 0, 0.0995], ["O", "2b", 0, 0.5, 0], ["O", "4f", 0.25, 0.25, 0.5], ["O", "4i", 0.1006, 0, 0.3996], ["O", "4i", 0.2994, 0, 0.1989], ["O", "8j", 0.0523, 0.2475, 0.7002], ["O", "8j", 0.1533, 0.2504, 0.0971]], "relaxed_in": "r²SCAN", "starting_structure": "a guess, made by putting Sr on some of the Ba sites of a supercell of BaTiO3"}, "values": {"band_gap_by_r²SCANh_in_eV": 3.01}, "notes_on_the_results": {"notes": ["Band gap (r²SCANh): 3.01 eV, indirect, from the zone-boundary point k = (1, 0, −0.5) to Γ. The least direct gap is 3.13 eV, at a point near k = (0.1, 0.06, 0.11). r²SCAN's own gap is 2.20 eV, and its least direct gap is 2.32 eV. Here k is in the reciprocal axes of the conventional cell."]}, "run_times": {"this_calculation": ["r²SCANh single point with band energies (25 atoms, 36 k-points, bands at 10 k-points): 65 s on 16 vCPUs (AMD EPYC)."]}}